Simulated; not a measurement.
{"formula": "Rb4PdAs2S8", "space_group": "P-1", "property": "Bader charges", "method": {"name": "r²SCAN+rVV10, with Bader's analysis of the density", "program": "our DFT code", "known_error": "In our tests on over 100 crystals, our DFT code's and VASP's mean charges of an element differed by 0.01 e in the median, and by about 0.3 e at most, in perchlorates, where our DFT code's match a calculation with all the electrons."}, "notes": ["Sites are numbered by element in the order of the structure's list, and are given only where an element's atoms differ by 0.05 e or more.", "A Bader charge is not an oxidation state: in a salt it's usually smaller, and in an alloy it also counts how the atoms share the space.", "Our own script averages the atoms' charges, and gives any maximum of the density on a bond between two like atoms of a non-metal or metalloid to those atoms.", "The remaining notes are on the crystal's structure and ground state.", "The gap in r²SCAN+rVV10 is typically 20 to 30% too narrow, by our tests."], "structure": {"cell": {"a": 6.644, "b": 7.07, "c": 9.283, "alpha": 88, "beta": 78.1, "gamma": 83.79}, "sites": [["Rb", "2i", 0.2665, 0.7804, 0.5077], ["Rb", "2i", 0.3047, 0.3216, 0.1287], ["Pd", "1a", 0, 0, 0], ["As", "2i", 0.1619, 0.2752, 0.7329], ["S", "2i", 0.1507, 0.8112, 0.1712], ["S", "2i", 0.2305, 0.2671, 0.4972], ["S", "2i", 0.2147, 0.5386, 0.8155], ["S", "2i", 0.3171, 0.0305, 0.8377]], "relaxed_in": "r²SCAN+rVV10", "starting_structure": "a guess, made by putting other elements into another crystal's structure, and relaxing or resizing it with learned potentials"}, "values": {"mean_charges_e": {"Rb": 0.83, "Pd": 0.36, "As": 1.18, "S": -0.76}, "charges_of_unlike_sites_e": {"S1": -0.67, "S2": -0.88, "S3": -0.81, "S4": -0.67}, "mean_basin_volumes_Å3": {"Rb": 28.2, "Pd": 19.7, "As": 14.6, "S": 32.8}}, "ground_state": {"method": "r²SCAN+rVV10", "program": "our DFT code", "energy_above_hull_meV_per_atom": 0, "magnetic_order": "none"}, "run_times": {"this_property": ["Our DFT code, r²SCAN+rVV10 single point with Bader charges (15 atoms, 96 k-points): 26 s on 16 vCPUs (Intel Xeon)."]}}